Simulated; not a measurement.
{"formula": "CsGd(NH2)4", "space_group": "Cc", "property": "magnetic ordering temperature, exchange couplings and magnons", "method": {"name": "r²SCAN fit to collinear orders' energies, with a classical Monte Carlo", "program": "The DFT code and UppASD 6.0.2", "known_error": "Our tests had too few crystals with such spins to give its error."}, "notes": ["These values belong to the calculated collinear order, which may well not be the real one, and another order would have others.", "The couplings are from the energies of collinear orders, with the relaxed crystal held. 14 runs were made, in cells of up to 56 atoms. The k-meshes have 16 to 32 points.", "The Curie–Weiss temperature is much rougher than an ordering temperature, and can have the wrong sign where couplings compete.", "A coupling's neighbours are the number of such pairs that an atom of its first site has, on average.", "With the same couplings, quantum spins S would have mean-field and Curie–Weiss temperatures (S + 1)/S times as large as these classical ones.", "The model leaves out the spins' dipolar energy, which matters where they order at a few kelvin.", "The remaining notes are on the crystal's structure and ground state.", "The gap in r²SCAN is typically 20 to 30% too narrow, by our tests.", "r²SCAN can choose the wrong magnetic order, or give one to a crystal that really has none."], "caution": "Some of these results are doubtful; see the notes after them.", "structure": {"cell": {"a": 7.285, "b": 18.027, "c": 5.877, "beta": 112.59}, "sites": [["Cs", "4a", 0, 0.1918, 0], ["Gd", "4a", -0.0117, 0.4342, 1.0014], ["N", "4a", 0.2115, 0.3469, 0.9339], ["N", "4a", 0.1839, 0.4585, 0.4331], ["N", "4a", 0.29, 0.0408, 0.071], ["N", "4a", 0.2915, 0.1586, 0.5885], ["H", "4a", 0.1809, 0.3135, 0.784], ["H", "4a", 0.1531, 0.0173, 1.0233], ["H", "4a", 0.1438, 0.1594, 0.5559], ["H", "4a", 0.1854, 0.4246, 0.573], ["H", "4a", 0.2813, 0.0726, 0.9234], ["H", "4a", 0.3378, 0.374, 0.9455], ["H", "4a", 0.3257, 0.4776, 0.4851], ["H", "4a", 0.3566, 0.181, 0.7608]], "relaxed_in": "r²SCAN", "starting_structure": "a guess, made by putting other elements into another crystal's structure, and relaxing or resizing it with learned potentials"}, "values": {"neel_temperature_K": null, "mean_field_temperature_K": 5.7, "curie_weiss_temperature_K": -5.6, "model_keeps_the_order": true, "magnon_bandwidth_meV": 0.43, "fastest_magnon_speed_km_per_s": 0.19, "mean_spins_with_what_they_induce_μB": {"Gd": 7.0}, "chief_couplings": [{"pair": "Gd–Gd", "distance_Å": 3.78, "neighbours": 2, "spins": "opposed", "J_meV": -0.74}, {"pair": "Gd–Gd", "distance_Å": 5.88, "neighbours": 2, "spins": "parallel", "J_meV": 0.01}]}, "ground_state": {"method": "r²SCAN", "program": "dft", "energy_above_hull_meV_per_atom": 0, "magnetic_order": "antiferromagnetic"}, "notes_on_the_results": {"notes": ["They are fitted to E = −Σ J e·e over pairs of unit vectors, so a positive J favours parallel spins. There are 6 couplings, out to 7.6 Å, which take in those of longer bonds. Of the couplings, 4 are too small to tell from none, and taken as none. The fit misses the energies by 0.00 meV per spin, where those energies span 1.5 meV per spin.", "All of one atom's couplings add up to: Gd +1.48 meV. In such a sum each counts as positive where it favours this order. In the model, parallel spins lie 1.5 meV per spin above this order, with the structure held.", "In the model this order is stable against every small turn, so no spiral, canting or other order lies lower.", "In a classical Monte Carlo (UppASD) it orders at 0.20 K, against 5.7 K in mean field. Its couplings of over a twentieth of the strongest join the spins only into chains. The Monte Carlo's figure then rests on what little holds the order together, and on the shape of the sample that was simulated, so it isn't given as a value. Whether and where the real crystal orders would also depend on quantum fluctuations and on the anisotropy, which is left out.", "The magnons are from linear spin-wave theory without anisotropy. The long waves' speed in the slowest direction couldn't be settled."]}, "run_times": {"this_property": ["r²SCAN single point, 14 runs (spin-polarised): from 14 s (28 atoms, 32 k-points) to 62 s (56 atoms, 24 k-points) on 16 vCPUs (Intel Xeon), summing to 7.6 min.", "UppASD, classical Heisenberg Monte Carlo temperature scan with the model's ground state and spin waves (2 spins and 4 couplings per cell, supercells of some thousands of spins): 16 s on 16 vCPUs (Intel Xeon).", "Together these used 2.1 vCPU-hours."]}}